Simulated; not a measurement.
{"reaction": "CuCl + Si2H6 → CuH + SiH3SiH2Cl", "what": "Exchange of ligands in the gas: Cl on Cu changes places with H on the Si of Si2H6.", "about": "One reaction of two uncharged molecules in the gas. The first is a precursor for atomic layer or chemical vapour deposition, a fragment of one or the product of its earlier exchanges, and the other a co-reactant, etchant, by-product or radical that it may meet. Such reactions run where doses overlap, and are only analogues of those on a surface. The reaction was listed by rule, so the same pair may react faster in another way, and its molecules may never have been made. Each is taken as a monomer, though some, such as BH3 and many of Al's, dimerise. Formulas show which atoms are joined, and no multiple bonds.", "method": {"program": "PySCF 2.15.1, in Gaussian basis sets with density fitting. Elements beyond Kr have scalar-relativistic core potentials, and lighter ones no relativity.", "search": "The learned potential OrbMol-v2 searched each molecule's shapes, conformers and spins. It sought the path from random guesses with the bonds half made, and by drawing the free molecules together, and followed each saddle down on both sides. Isomers of one complex are taken to interconvert freely.", "structures": "The lowest few forms of each molecule and the lowest path's saddles were relaxed in ωB97X-D3(BJ), in def2-TZVP with def2-SVP on C and H. So were that path's intermediates, and the reactants' complex and the deepest one where the potential binds them by over 34 kJ/mol, in one whole spin. That functional also gave the harmonic vibrations (by finite differences), the dipoles, the Mayer bond orders and the Hirshfeld charges, whose free atoms are spherical, spin-restricted Hartree–Fock ones.", "energies": "Single points on those structures in def2-TZVPD, with no counterpoise correction. ωB97M-V is the main method, and each molecule has the spin that is lowest in it. Open shells are unrestricted, and so is a singlet saddle, pair's complex or molecule with a partly filled d shell, where ωB97X-D3(BJ) finds that lower. Those states were tested for stability only in that functional, from which the others start. The d⁰ molecules of Cr, Ru and Os were tested too, unless a doubt says otherwise, but are taken as open shells only where all four functionals prefer that by 8 kJ/mol or more, since exact exchange favours it. Other singlet molecules are restricted and untested. r²SCAN has no exact exchange, and usually puts barriers too low. Spin–orbit coupling is left out, but for the levels of free O, OH and halogen atoms, which are from separate first-order PBE0 runs in our DFT code.", "CCSD(T)": "On restricted Hartree–Fock orbitals with a frozen core, in def2-TZVPP, plus MP2's change on going to def2-QZVPP. It isn't extrapolated to a complete basis. Transition metals' outer s and p shells, and the d shells of Ga to Br and In to I, are correlated in these valence bases with no counterpoise correction, which overbinds their saddles and complexes (by up to 26 kJ/mol, or 39%, in a few tests in MP2).", "thermal_terms": "Ideal gases at 1 bar, of rigid rotors with unscaled harmonic vibrations, each in one conformer. The entropy of modes under about 100 cm⁻¹ is damped by Grimme's formula. All the methods share these terms.", "rates": "Transition-state theory from the free reactants over each saddle, with Eckart's tunnelling. That is in series with their meeting, as hard spheres 5 Å across, and with the products' parting, by detailed balance with such a meeting (or for a single product, with its falling apart at kT/h). They're forward rates, in the limit of high pressure, with any complex in a steady state. An error of 10 kJ/mol changes one eightfold at 300 °C. The shared entropies' error can be tenfold too, and isn't in the spread."}, "known_errors": ["Against measurements on small molecules, ωB97M-V missed three of our five marks. Its reaction enthalpies are off by 7 kJ/mol on average (8%) in 27 cases with no transition metal, which passed, and by 20 (24%) in 14 with one, which missed. Its 16 rates of abstraction are off threefold on average, which passed. Its 12 other rates are off twentyfold, and their changes between like cases by 106%, which missed. The worst are its only two of transition metals: Ti(NMe2)4 with NH3 is ten million times too slow, for no known reason, and Fe(CO)4 with H2, which changes spin, 20,000 times too fast. Its 20 activation energies are off by 7 kJ/mol (42%), which missed. In that order CCSD(T), which lacks that Ti case, is off by 6%, 16%, elevenfold, eightfold and 21%. Four more cases have no calculated rate. Nearly all the rates are of silanes and germanes, and none is of Mo, W, Ru, Rh or Ir, nor of an exchange between centres, a silylation, an addition to an oxo or a transfer of O.", "In 47 random cases with a rate, most of them small, a separate search from other random starts gave one over ten times higher in 1 (2%), by 300,000 times, and over ten times lower in 2.", "DFT refines only the potential's lowest saddle for a stage, unless that fails. "], "molecules": {"CuCl": {"spin": "singlet", "reacting_bonds": ["Cu–Cl 2.08 Å, order 0.94"], "charges_e": ["Cu +0.42"], "dipole_D": 5.57, "symmetry_number": 1}, "Si2H6": {"spin": "singlet", "reacting_bonds": ["Si–H 1.49 Å, order 0.95"], "charges_e": ["Si +0.20"], "dipole_D": 0.0, "symmetry_number": 6}, "CuH": {"spin": "singlet", "reacting_bonds": ["Cu–H 1.49 Å, order 1.02"], "charges_e": ["Cu +0.20"], "dipole_D": 3.02, "symmetry_number": 1}, "SiH3SiH2Cl": {"spin": "singlet", "reacting_bonds": ["Si–Cl 2.06 Å, order 1.11"], "charges_e": ["Si +0.25"], "dipole_D": 1.44, "symmetry_number": 1}}, "reaction_enthalpy_at_298_K_kJ_mol": {"ωB97M-V": 34.5, "PW6B95-D3(BJ)": 33.9, "PBE0-D3(BJ)": 32.4, "r²SCAN-D4": 25.7, "CCSD(T)": 35.6, "range": "9.9 kJ/mol, 31% of their mean size", "signs": "agree"}, "of_which_zero_point_kJ_mol": -5.6, "reaction_entropy_at_298_K_J_mol_K": 6.5, "ωB97M-V_reaction_free_energy_at_1_bar_kJ_mol": {"100 °C": 32.3, "200 °C": 31.8, "300 °C": 31.3, "400 °C": 30.8}, "paths": [{"whole_spin": "singlet", "tries": 192, "path": "The lowest found. A lower one may exist.", "stages": [{"saddle_between": "the reactants' complex and the products' complex, by descents in DFT", "imaginary_mode_cm-1": "152i", "enthalpy_over_the_free_reactants_at_298_K_kJ_mol": {"ωB97M-V": 13.3, "PW6B95-D3(BJ)": 7.2, "PBE0-D3(BJ)": -1.8, "r²SCAN-D4": -44.6, "CCSD(T)": -4.9, "range": "57.9 kJ/mol, 403% of their mean size", "signs": "differ"}, "of_which_zero_point_kJ_mol": 1.9, "entropy_at_298_K_J_mol_K": -136.4, "parting": ["Cu–Cl 2.10 Å, order 0.81", "Si–H 2.62 Å, order 0.10"], "forming": ["Cu–H 1.49 Å, order 0.81", "Si–Cl 2.77 Å, order 0.30"], "other_bonds_between_the_two": ["Cu–Si 2.29 Å, order 0.61"], "charge_on_the_first_reactants_atoms_e": 0.08, "structure_Å": "Cu 0.00 0.00 0.00; Cl -0.55 1.84 -0.86; Si -0.08 -2.56 -2.33; H -1.43 -2.70 -1.73; H 0.90 -3.36 -1.56; H -0.13 -3.03 -3.74; Si 0.55 -0.33 -2.20; H 0.55 -1.37 0.21; H -0.04 0.49 -3.27; H 2.01 -0.08 -2.11"}], "lowest_complexes_found": [{"what": "the reactants' complex", "enthalpy_over_the_free_reactants_at_298_K_kJ_mol": {"ωB97M-V": -101.1, "PW6B95-D3(BJ)": -106.4, "PBE0-D3(BJ)": -112.9, "r²SCAN-D4": -141.1, "range": "40.0 kJ/mol, 35% of their mean size", "signs": "agree"}, "entropy_at_298_K_J_mol_K": -131.6, "parting": ["Cu–Cl 2.09 Å, order 0.98", "Si–H 1.58 Å, order 0.57"], "forming": ["Cu–H 1.61 Å, order 0.37", "Si–Cl 4.33 Å, order 0.02"], "other_bonds_between_the_two": ["Cu–Si 2.39 Å, order 0.49"], "charge_on_the_first_reactants_atoms_e": -0.08}]}], "rates": {"°C": [100, 200, 300, 400], "log10_rate_constant_cm3_per_molecule_and_s": {"ωB97M-V": [-15.5, -14.9, -14.5, -14.2], "PW6B95-D3(BJ)": [-14.7, -14.2, -14.0, -13.8], "PBE0-D3(BJ)": [-13.8, -13.3, -13.2, -13.1], "r²SCAN-D4": [-12.7, -11.9, -11.4, -11.1], "CCSD(T)": [-14.1, -13.3, -13.0, -12.8], "range": [2.8, 3.0, 3.1, 3.1]}, "ωB97M-V_log10_chance_per_collision": [-6.0, -5.5, -5.2, -4.9], "ωB97M-V_limited_at_300_°C_by": "a saddle", "ωB97M-V_tunnelling_factor_at_the_highest_saddle": [1.0, 1.0, 1.0, 1.0]}, "run_times": ["search over shapes, conformers and spins, with the learned potential OrbMol-v2, 4 runs (2 to 8 atoms): 8 to 16 s each on 4 vCPUs (AMD EPYC, Intel Xeon).", "ωB97X-D3(BJ) relaxations and vibrations, and single points in four functionals, in PySCF, 2 runs (2 atoms): 14 to 22 s each on 16 vCPUs (AMD EPYC).", "ωB97X-D3(BJ) relaxations and vibrations, and single points in four functionals, in PySCF, 2 runs (8 atoms): 60 to 114 s each on 4 vCPUs (AMD EPYC, Intel Xeon).", "search for a reaction's path, with the learned potential OrbMol-v2, 2 runs (10 atoms): 123 to 164 s each on 16 vCPUs (Intel Xeon).", "ωB97X-D3(BJ) saddle search and vibrations, and single points in four functionals, in PySCF (10 atoms): 637 s on 8 vCPUs (Intel Xeon).", "ωB97X-D3(BJ) relaxation of a complex, its vibrations, and single points in four functionals, in PySCF (10 atoms): 246 s on 8 vCPUs (Intel Xeon).", "CCSD(T) in a triple-zeta basis, and MP2 in that and a quadruple-zeta one, in PySCF (10 atoms): 1,027 s on 8 vCPUs (Intel Xeon).", "CCSD(T) in a triple-zeta basis, and MP2 in that and a quadruple-zeta one, in PySCF, 4 runs (2 to 8 atoms): 11 to 179 s each on 4 vCPUs (AMD EPYC)."]}